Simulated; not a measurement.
{"series": "Local modes of N_O–H_i in rock-salt MgO, by charge", "what_changes": "the charge", "about": "These values are gathered from the members' own records, and the series may have further members that aren't given here. A pair of members is compared in the methods that have both. The methods disagree on it if two put it in opposite orders, each by more than any stated margin, and it's otherwise too close to tell if one is within that margin. Signs are counted likewise. A percentage is null where the mean size is within the margin. Agreement between methods doesn't show that they're right.", "quantities": [{"quantity": "the harmonic wavenumber of the highest local vibrational mode of the defect's light atoms and their neighbours, in cm⁻¹", "methods_and_checks": ["Plane-wave PAW DFT in VASP, by finite displacements, in cells of 64 to 224 sites. Each method relaxes the defect itself, on one fixed lattice. A mode counts as local only outside the host's phonon bands, so a defect with none may still vibrate faster than one whose mode lies in a gap between them. Another method's value is for the mode that is highest in r²SCAN, though it may not be that method's own highest. It's r²SCAN's value times their ratio, which may be from a smaller cell or fewer k-points. A small v is a vacancy. For modes of H, r²SCAN passed a check against 43 measured lines, mostly stretches, in Si, Ge, III–V and II–VI compounds and oxides. Taking the anharmonic fundamental where one is given, it was 3.3% off on average and 12% at worst, and its changes between defects in one host were 15% off, with the right sign in all 61 that were over 3%. Ten of those stretches have only a harmonic value, which was 5% too high on average. With the same anharmonic shifts, HSE06 was about 4% off (mostly too high), PBEsol 6% (mostly too low) and RPBE 3%."], "members": [{"member": "0", "note": "In r²SCAN it lies 393% above the host's phonon bands. The light atom with the largest share is H (93%), which is nearest to N at 1.01 Å and Mg at 1.86 Å.", "r²SCAN": 3464.0, "HSE06": 3502.0, "PBEsol": 3304.0, "RPBE": 3368.0}, {"member": "+1", "note": "In r²SCAN it lies 371% above the host's phonon bands. The light atom with the largest share is H (93%), which is nearest to N at 1.02 Å and Mg at 1.88 Å.", "r²SCAN": 3310.0, "HSE06": 3325.0, "PBEsol": 3183.0, "RPBE": 3259.0}], "agreement": {"margin": 10.0, "all methods": {"on_each_member's_sign": {"agree": 2, "disagree": 0}, "on_each_pair's_order": {"agree": 1, "disagree": 0}}, "HSE06 against r²SCAN": {"on_each_member's_sign": {"agree": 2, "disagree": 0}, "on_each_pair's_order": {"agree": 1, "disagree": 0}, "mean_difference": 26.5, "mean_absolute_difference_as_percent_of_the_mean_size": 0.8, "mean_absolute_difference_in_changes_between_members_as_percent_of_their_mean_size": 14.9}, "PBEsol against r²SCAN": {"on_each_member's_sign": {"agree": 2, "disagree": 0}, "on_each_pair's_order": {"agree": 1, "disagree": 0}, "mean_difference": -144.0, "mean_absolute_difference_as_percent_of_the_mean_size": 4.2, "mean_absolute_difference_in_changes_between_members_as_percent_of_their_mean_size": 21.4}, "RPBE against r²SCAN": {"on_each_member's_sign": {"agree": 2, "disagree": 0}, "on_each_pair's_order": {"agree": 1, "disagree": 0}, "mean_difference": -73.5, "mean_absolute_difference_as_percent_of_the_mean_size": 2.2, "mean_absolute_difference_in_changes_between_members_as_percent_of_their_mean_size": 29.2}}}]}